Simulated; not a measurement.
{"formula": "Tl8Po3", "space_group": "C2/m", "property": "electric field gradients and quadrupole couplings", "method": {"name": "r²SCAN+rVV10", "program": "dft", "known_error": "In our tests on 74 crystals, 83 quadrupole couplings of various elements lay typically 10% from the measured ones, and within 25% four times in five, though small ones can be far off."}, "notes": ["The gradients are for atoms at rest. Vzz is the tensor's principal value of largest size. A site's number counts its element's sites in the structure's order.", "Spin–orbit coupling is left out, which can move the gradients at and beside Tl and Po. In our tests it moved some heavy elements' by next to nothing, and Bi's in Bi₂Se₃ by over half.", "The remaining notes are on the crystal's structure and ground state.", "Nearly all the compounds of Po from which the hull is built are copies of like elements' compounds, so a missing competing phase is likelier than usual."], "caution": "Some of these results are doubtful; see the notes after them.", "values": {"sites": {"Tl1": {"Vzz_1e21_V_per_m2": 9.98, "asymmetry": 0.56}, "Tl2": {"Vzz_1e21_V_per_m2": 7.54, "asymmetry": 0.59}, "Tl3": {"Vzz_1e21_V_per_m2": 7.3, "asymmetry": 0.69}, "Tl4": {"Vzz_1e21_V_per_m2": -7.64, "asymmetry": 0.1}, "Po1": {"Vzz_1e21_V_per_m2": 13.0, "asymmetry": 0.43, "Vzz_axis": "at 69° to its shortest bond (to Tl)"}, "Po2": {"Vzz_1e21_V_per_m2": -2.21, "asymmetry": 0.82, "Vzz_axis": "at 63° to its shortest bond (to Tl)"}}}, "structure": {"cell": {"a": 11.883, "b": 4.585, "c": 13.717, "beta": 107.89}, "sites": [["Tl", "4i", 0.1802, 0, 0.2717], ["Tl", "4i", 0.2687, 0, 0.9113], ["Tl", "4i", 0.3706, 0, 0.5411], ["Tl", "4i", 0.4571, 0, 0.179], ["Po", "2a", 0, 0, 0], ["Po", "4i", 0.0945, 0, 0.6491]], "relaxed_in": "r²SCAN+rVV10", "starting_structure": "a guess, made by putting other elements into another crystal's structure, with its cell estimated from like compounds, by learned potentials and a fit to DFT's volumes"}, "ground_state": {"method": "r²SCAN+rVV10", "program": "dft", "energy_above_hull_meV_per_atom": 31, "magnetic_order": "none"}, "notes_on_the_results": {"notes": ["At Po2, a coarser mesh of k-points changes the gradient by 10%.", "By Löwdin's projections, Po1's p orbital along the axis of Vzz holds 1.33 electrons, and the two across it 1.37 each on average; Po2's p orbital along the axis of Vzz holds 1.37 electrons, and the two across it 1.36 each on average. These counts move charge from anions to cations, so they compare only between sites with like neighbours, and to about 0.03 electron. In our tests an imbalance of under 0.2 electron followed the gradient poorly.", "At Tl1, Tl2, Tl3 and Tl4, a coarser mesh of k-points may change the gradient by up to a quarter, or by 0.04 × 10²¹ V/m² where it is small.", "We haven't compared a gradient at Tl1, Tl2, Tl3, Tl4, Po1 and Po2 with measurement, so the known error doesn't cover it.", "Where the asymmetry is near 1, Vzz's sign and axis say little.", "The remaining notes are on the crystal's structure and ground state.", "Spin–orbit coupling takes the ground state's density of states at the Fermi level from 0.24 to 0.35 per eV per atom."]}, "run_times": {"this_property": ["r²SCAN+rVV10 single point with electric field gradients, 2 runs (11 atoms): 9 s (288 k-points) and 24 s (576 k-points) on 16 vCPUs.", "r²SCAN+rVV10 single point (11 atoms, 288 k-points): 37 s on 16 vCPUs (Intel Xeon).", "Together these used 19 vCPU-minutes."]}}